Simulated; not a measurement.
{"material": "Fm-3m PaN(111) on P-6m2 InSe(0001)", "family": "metals on semiconductors and insulators", "design": {"substrate": "InSe P-6m2", "film": "PaN", "fit": 1}, "method": "One abrupt interface between two stoichiometric slabs in vacuum, at 0 K, with the film strained to the substrate. Indices are on the axes of each space group's standard setting. Each crystal was relaxed beforehand in r²SCAN+rVV10 in VASP. The learned potential PET-MAD ranked its faces and endings, and with D3 chose the arrangement, and but for magnetic metals and some other magnets set the film's thinning and inner displacements and each slab's far face, which DFT holds as they are. r²SCAN+rVV10 in our DFT code (PAW, 480 eV, dipole correction) relaxed up to 6 Å on each side of the interface, and the same atoms of each slab alone, for up to three pairs of endings. The values are those of the pair with the highest work of separation less the cost of its two cuts, which is the potential's less what the bare slabs gain in DFT. Band edges are those of the unstrained bulk crystals in HSE06, plus any spin–orbit shift from r²SCAN in VASP, lined up by the atoms' potentials in each slab's middle, and followed to the interface along any field there.", "check_against_measurements": {"summary": "The barriers were compared with published measurements on 249 pairs, whatever face was measured and with a pair's two barriers related by its measured gap, and were 0.45 eV off for electrons and 0.53 for holes (root mean square), with the largest misses on wide gaps. Their differences between two substrates under one metal beat predicting none, though for electrons only narrowly without the gaps of over 5 eV, but those between two metals on one substrate didn't: they were 0.44 eV off against 0.38, though 70% of those measured at 0.2 eV or more had the right sign. The works were compared with those of 62 pairs, mostly from liquid drops on ceramics or glass and then raised by 28% (the median by which the solid metals' calculated surface energies exceed their liquids' measured surface tensions), and were 0.76 J/m² too high on average, most of all on nitrides, SiC and diamond, and their differences were worse than predicting none (1.04 against 0.54 J/m²). The dipole is unchecked. Where two metals' barriers were calculated to differ by 0.65 eV or more, the measured difference was typically a third of that, so a ranking of metals is the calculation's, and may not hold in real contacts. The 25 electron barriers that were calculated at 0.6 eV or less, with 1.5 eV or more for holes, were 0.5 eV too low on average. About a fifth of the library was added after this comparison: most of its magnets, ordered alloys and semimetals, every crystal of over 24 atoms, and those with Pr, Nd or a noble gas. Eleven electron barriers with those metals, seven of them Cr's, were then 0.77 eV off, or 0.43 without Cr on BN, which was 2.2 eV too low. Three more were stopped unfinished.", "properties": {"electron barrier": {"bar": "missed, with an error in a change of substrate of 0.63 eV, against a bar of 0.40 and 1.31 for predicting no change", "least_change_taken_as_resolved": "0.65 eV"}, "hole barrier": {"bar": "missed, with an error in a change of substrate of 0.80 eV, against a bar of 0.40 and 1.71 for predicting no change", "least_change_taken_as_resolved": "0.8 eV"}}, "failed": {"a barrier's change between two metals on one substrate": "an error of 0.44 eV, against a bar of 0.40 and 0.38 for predicting no change", "work of separation": "an error in a change of 1.04 J/m², against a bar of 0.45 and 0.54 for predicting no change"}}, "known_limit": "Against measurements of liquid metals on crystals with a gap, this method's works of separation did worse than predicting no change. They are those of ideal, clean faces, and can be many times the measured ones, above all on diamond, SiC and nitrides.", "warnings": ["Nothing tests how far the two crystals would react in time, or whether this interface could be grown. Other faces, endings or oxygen contents can give very different values."], "caution": "Some of these results are doubtful; see the notes after them.", "substrate": {"formula": "InSe", "space_group": "P-6m2", "lattice_lengths_A": [4.026, 4.026, 16.891], "face": "(0001)", "cells_in_the_ending": 1, "outer_planes_before_relaxing": "Se, In at 1.3 Å", "on_the_relaxed_bare_face": "each element's outermost atom lies at a depth of 0.0 Å for Se and 1.3 Å for In", "hse06_gap_eV": 1.1, "r2scan_rvv10_gap_without_spin_orbit_coupling_eV": 0.79, "spin_orbit_coupling_included": true, "bare_ionisation_energy_eV": 5.66, "bare_electron_affinity_eV": 4.56}, "film": {"formula": "PaN", "space_group": "Fm-3m", "lattice_lengths_A": [4.935, 4.935, 4.935], "face": "(111)", "cells_in_the_ending": 1, "outer_planes_before_relaxing": "Pa, N at 1.4 Å, Pa at 2.8 Å", "on_the_relaxed_bare_face": "each element's outermost atom lies at a depth of 0.0 Å for Pa and 1.3 Å for N", "note": "The lattice lengths are the unstrained crystal's, and the bare levels the strained film's.", "bare_work_function_eV": 3.25}, "fit": "4 cells of PaN(111) on 3 of InSe(0001), with [1-10] along [1-100], in 42.1 Å² and 88 atoms; the film is strained by −0.1% and −0.1% in the plane and +0.1% along its normal", "values": {"electron_barrier_eV": 0.62, "hole_barrier_eV": 0.48, "work_of_separation_J_per_m2": 2.05, "shortest_distance_across_A": 2.8, "interface_dipole_eV": -1.93}, "standard_errors": {}, "definitions": {"electron_barrier_eV": "The substrate's conduction edge less the Fermi level.", "hole_barrier_eV": "The Fermi level less the substrate's valence edge.", "work_of_separation_J_per_m2": "The energy to part the interface into two relaxed slabs, with the film still strained.", "shortest_distance_across_A": "The shortest distance between an atom of the substrate and one of the film.", "interface_dipole_eV": "How far joining raises the film's levels against the substrate's, from where a common vacuum level puts them."}, "search": ["the learned potential PET-MAD, with D3's dispersion, relaxed 32 placings of 2 pairs of endings, and has a work of separation of 2.35 J/m² for this one", "InSe ends, before relaxing and in one cell of its face, in Se, In at 1.3 Å", "PaN ends, before relaxing and in one cell of its face, in Pa, N at 1.4 Å, Pa at 2.8 Å"], "other_endings": [], "bonding": "shortest distance across 2.80 Å (Pa–Se, the film's atom first); contacts within 1.17 times their covalent radii and 0.7 Å of both atoms' shortest: Pa–Se 21.4 per nm² at 2.80–2.95 Å, Pa–In 2.4 per nm² at 3.35 Å", "structure": {"cell_A": [[0.0, 6.973, 0.0], [-6.039, -3.487, 0.0], [0.0, 0.0, 60.48]], "symbols": "Se In In Se Se In In Se Se In In Se Se In In Se Se In In Se Se In In Se Se In In Se Se In In Se Se In In Se Se In In Se Se In In Se Se In In Se N Pa N Pa N Pa N Pa N Pa N Pa N Pa N Pa N Pa N Pa N Pa N Pa N Pa N Pa N Pa N Pa N Pa N Pa N Pa N Pa", "substrate_atoms": 48, "positions_from_the_learned_potential_A": [[-4.02, 0.01, 7.52], [-4.02, 2.33, 8.79], [-4.03, 2.32, 11.58], [-4.03, -0.0, 12.84], [-2.01, 1.16, 15.97], [-4.03, -0.0, 17.23], [-4.03, -0.0, 20.02], [-2.01, 1.16, 21.29], [-4.03, -0.0, 24.41], [-4.03, 2.32, 25.68], [-4.03, 2.32, 28.47], [-4.03, -0.0, 29.73], [-2.01, 1.16, 32.86], [-4.01, 0.01, 34.18], [-3.17, 5.03, 36.24], [-2.2, -0.83, 38.54], [-6.03, -3.48, 7.52], [-6.03, -1.16, 8.79], [0.0, 2.32, 11.58], [0.0, 0.0, 12.84], [-4.03, -2.32, 15.97], [0.0, 0.0, 17.23], [0.0, 0.0, 20.02], [-4.03, -2.32, 21.29], [0.0, 0.0, 24.41], [0.0, 2.32, 25.68], [0.0, 2.32, 28.47], [0.0, 0.0, 29.73], [-4.03, -2.32, 32.86], [-6.03, 3.48, 34.31], [-5.46, -3.11, 37.68], [-2.27, 2.62, 38.53], [-2.01, 3.49, 7.52], [-2.01, -1.16, 8.79], [-2.01, 5.81, 11.58], [-2.01, 3.49, 12.84], [0.0, 4.65, 15.97], [-2.01, 3.49, 17.23], [-2.01, 3.49, 20.02], [0.0, 4.65, 21.29], [-2.01, 3.49, 24.41], [-2.01, 5.81, 25.68], [-2.01, 5.81, 28.47], [-2.01, 3.49, 29.73], [0.0, 4.65, 32.86], [-2.01, 3.49, 34.01], [-0.28, 2.98, 36.34], [-5.26, 0.92, 38.47], [-3.28, 4.32, 52.96], [-2.27, -0.91, 52.09], [-1.27, 4.33, 50.45], [-3.28, 4.32, 49.11], [-2.27, -0.91, 47.66], [-1.27, 4.32, 46.24], [-3.28, 4.33, 44.83], [-2.27, -0.91, 43.37], [-1.28, 4.29, 41.87], [-3.29, 4.34, 40.53], [-3.28, 0.83, 52.96], [-2.27, 2.58, 52.09], [-1.27, 0.84, 50.45], [-3.28, 0.83, 49.11], [-2.27, 2.58, 47.66], [-1.27, 0.84, 46.24], [-3.28, 0.84, 44.81], [-2.27, 2.58, 43.37], [-1.26, 0.86, 41.94], [-3.29, 0.84, 40.51], [-0.26, 6.06, 52.96], [-5.29, -2.65, 52.09], [-4.29, 2.58, 50.45], [-0.26, 6.06, 49.11], [-5.29, -2.65, 47.66], [-4.29, 2.58, 46.24], [-0.27, 6.07, 44.84], [-5.29, -2.65, 43.39], [-4.27, 2.6, 41.96], [-0.25, 6.06, 40.6], [-0.26, 2.58, 52.96], [-5.29, 0.84, 52.09], [-4.29, -0.9, 50.45], [-0.26, 2.57, 49.11], [-5.29, 0.84, 47.66], [-4.29, -0.91, 46.24], [-0.27, 2.59, 44.83], [-5.29, 0.83, 43.37], [-4.29, -0.91, 41.96], [-0.24, 2.59, 40.51]], "relaxed_positions_A": [[-4.02, 0.01, 7.52], [-4.02, 2.33, 8.79], [-4.03, 2.32, 11.58], [-4.03, 0.0, 12.84], [-2.01, 1.16, 15.97], [-4.03, 0.0, 17.23], [-4.03, 0.0, 20.02], [-2.01, 1.16, 21.29], [-4.03, 0.0, 24.41], [-4.03, 2.32, 25.68], [-4.03, 2.32, 28.47], [-4.03, 0.0, 29.73], [-2.01, 1.16, 32.86], [-4.03, 0.03, 34.11], [-3.17, 5.19, 36.2], [-2.16, -0.72, 38.46], [-6.03, -3.48, 7.52], [-6.03, -1.16, 8.79], [0.0, 2.32, 11.58], [0.0, 0.0, 12.84], [-4.03, -2.32, 15.97], [0.0, 0.0, 17.23], [0.0, 0.0, 20.02], [-4.03, -2.32, 21.29], [0.0, 0.0, 24.41], [0.0, 2.32, 25.68], [0.0, 2.32, 28.47], [0.0, 0.0, 29.73], [-4.03, -2.32, 32.86], [-6.05, 3.44, 34.39], [-5.36, -3.13, 37.5], [-2.33, 2.67, 38.45], [-2.01, 3.49, 7.52], [-2.01, -1.16, 8.79], [-2.01, 5.81, 11.58], [-2.01, 3.49, 12.84], [0.0, 4.65, 15.97], [-2.01, 3.49, 17.23], [-2.01, 3.49, 20.02], [0.0, 4.65, 21.29], [-2.01, 3.49, 24.41], [-2.01, 5.81, 25.68], [-2.01, 5.81, 28.47], [-2.01, 3.49, 29.73], [0.0, 4.65, 32.86], [-2.01, 3.49, 34.02], [-0.41, 2.89, 36.42], [-5.25, 0.99, 38.37], [-3.28, 4.39, 52.88], [-2.27, -0.84, 52.0], [-1.27, 4.4, 50.36], [-3.28, 4.39, 49.03], [-2.28, -0.84, 47.58], [-1.27, 4.39, 46.15], [-3.28, 4.39, 44.72], [-2.28, -0.84, 43.29], [-1.27, 4.38, 41.84], [-3.31, 4.42, 40.45], [-3.28, 0.9, 52.88], [-2.27, 2.65, 52.0], [-1.27, 0.91, 50.36], [-3.28, 0.9, 49.03], [-2.28, 2.65, 47.58], [-1.27, 0.91, 46.15], [-3.28, 0.9, 44.71], [-2.28, 2.65, 43.29], [-1.26, 0.92, 41.87], [-3.29, 0.92, 40.45], [-0.26, 6.13, 52.88], [-5.29, -2.58, 52.0], [-4.29, 2.65, 50.36], [-0.26, 6.13, 49.03], [-5.3, -2.58, 47.58], [-4.29, 2.65, 46.15], [-0.27, 6.13, 44.72], [-5.3, -2.58, 43.3], [-4.28, 2.66, 41.89], [-0.25, 6.13, 40.5], [-0.26, 2.65, 52.88], [-5.29, 0.9, 52.0], [-4.29, -0.83, 50.36], [-0.26, 2.64, 49.03], [-5.3, 0.91, 47.58], [-4.29, -0.84, 46.15], [-0.27, 2.65, 44.72], [-5.3, 0.9, 43.29], [-4.3, -0.84, 41.88], [-0.25, 2.64, 40.43]], "largest_force_eV_per_A": 0.046}, "notes_on_the_results": {"warnings": ["The joined cell has rearranged, moving an atom of Se in InSe by 2.6 Å, and another search could end elsewhere."]}, "run_times": ["structure search with the learned potential PET-MAD and D3 (88 atoms): 155 s on 16 vCPUs (AMD EPYC).", "r²SCAN+rVV10 potentials and edges of a bulk crystal in our DFT code (8 atoms): 7 s on 16 vCPUs (AMD EPYC).", "HSE06 band edges of a bulk crystal in our DFT code (8 atoms): 10 s on 16 vCPUs (AMD EPYC).", "r²SCAN+rVV10 relaxation of a slab in our DFT code, 3 runs (40 to 88 atoms): 503 to 4,308 s each on 16 vCPUs (Intel Xeon).", "r²SCAN+rVV10 single point of a slab in our DFT code, 2 runs (40 to 88 atoms): 259 to 3,046 s each on 16 vCPUs (Intel Xeon).", "r²SCAN+rVV10 relaxation of a slab in our DFT code (48 atoms): 67 s on 16 vCPUs (Intel Xeon).", "r²SCAN+rVV10 single point of a slab in our DFT code (48 atoms): 94 s on 16 vCPUs (Intel Xeon)."]}